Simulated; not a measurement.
{"material": "R3m InSe(0001) on I-42d MgSiAs₂(100)", "family": "junctions of semiconductors and insulators", "design": {"substrate": "MgSiAs2", "film": "InSe R3m", "fit": 1}, "method": "One abrupt interface between two stoichiometric slabs in vacuum, at 0 K, with the film strained to the substrate. Indices are on the axes of each space group's standard setting. Each crystal was relaxed beforehand in r²SCAN+rVV10 in VASP. The learned potential PET-MAD ranked its faces and endings, and with D3 chose the arrangement, and but for magnetic metals and some other magnets set the film's thinning and inner displacements and each slab's far face, which DFT holds as they are. r²SCAN+rVV10 in our DFT code (PAW, 480 eV, dipole correction) relaxed up to 6 Å on each side of the interface, and the same atoms of each slab alone, for up to three pairs of endings. The values are those of the pair with the highest work of separation less the cost of its two cuts, which is the potential's less what the bare slabs gain in DFT. Band edges are those of the unstrained bulk crystals in HSE06, plus any spin–orbit shift from r²SCAN in VASP, lined up by the atoms' potentials in each slab's middle, and followed to the interface along any field there.", "check_against_measurements": {"summary": "The valence offsets were compared with published measurements on 103 pairs, whatever face was measured, and the conduction offsets on 40, many of them derived from measured gaps. They were 0.91 and 0.93 eV off (root mean square). Half of the valence offsets were within 0.38 eV, but 19 missed by over 1 eV, and the worst by 3.9 eV. Sorted afterwards, those with a face that is said to be made neutral by a partly filled plane, or with a warning of a field, did no better than predicting no change, and those with a gap of over 6 eV were about 1.2 eV off. The work and the dipole are unchecked. About a fifth of the library was added after this comparison: most of its magnets, ordered alloys and semimetals, every crystal of over 24 atoms, and those with Pr, Nd or a noble gas.", "properties": {"valence offset": {"bar": "missed, with a mean error in a change of 0.92 eV, against a bar of 0.35 and 1.76 for predicting no change", "least_change_taken_as_resolved": "0.95 eV"}, "conduction offset": {"bar": "missed, with a mean error in a change of 0.70 eV, against a bar of 0.35 and 1.42 for predicting no change", "least_change_taken_as_resolved": "0.95 eV"}}}, "warnings": ["Nothing tests how far the two crystals would react in time, or whether this interface could be grown. Other faces, endings or oxygen contents can give very different values."], "caution": "Some of these results are doubtful; see the notes after them.", "substrate": {"formula": "MgSiAs2", "space_group": "I-42d", "lattice_lengths_A": [5.901, 5.901, 10.67], "face": "(100)", "cells_in_the_ending": 1, "outer_planes_before_relaxing": "MgSi, As₃ at 1.4 Å, As at 1.7 Å, Mg₂Si₂ at 3.0 Å (the cut goes through a plane of Mg₂Si₂, and leaves it partly filled, with MgSi)", "on_the_relaxed_bare_face": "each element's outermost atom lies at a depth of 0.0 Å for Mg, 0.3 Å for As and 1.0 Å for Si", "hse06_gap_eV": 1.76, "r2scan_rvv10_gap_without_spin_orbit_coupling_eV": 1.47, "spin_orbit_coupling_included": true, "bare_ionisation_energy_eV": 5.32, "bare_electron_affinity_eV": 3.56}, "film": {"formula": "InSe", "space_group": "R3m", "lattice_lengths_A": [4.022, 4.022, 25.297], "face": "(0001)", "cells_in_the_ending": 1, "outer_planes_before_relaxing": "Se, In at 1.3 Å", "on_the_relaxed_bare_face": "each element's outermost atom lies at a depth of 0.0 Å for Se and 1.3 Å for In", "note": "The lattice lengths are the unstrained crystal's, and the bare levels the strained film's.", "hse06_gap_eV": 1.12, "r2scan_rvv10_gap_without_spin_orbit_coupling_eV": 0.8, "spin_orbit_coupling_included": true, "bare_ionisation_energy_eV": 5.67, "bare_electron_affinity_eV": 4.55}, "fit": "9 cells of InSe(0001) on 2 of MgSiAs₂(100), with [11-20] along [010], in 125.9 Å² and 236 atoms; the film is strained by +2.1% and −2.2% in the plane and +0.1% along its normal", "values": {"valence_offset_eV": -0.52, "conduction_offset_eV": -1.15, "work_of_separation_J_per_m2": 0.31, "shortest_distance_across_A": 2.74, "interface_dipole_eV": -0.16, "alignment": "staggered (type II), with the lower conduction edge in InSe and the higher valence edge in MgSiAs₂"}, "standard_errors": {}, "definitions": {"valence_offset_eV": "The film's valence edge less the substrate's.", "conduction_offset_eV": "The film's conduction edge less the substrate's.", "work_of_separation_J_per_m2": "The energy to part the interface into two relaxed slabs, with the film still strained.", "shortest_distance_across_A": "The shortest distance between an atom of the substrate and one of the film.", "interface_dipole_eV": "How far joining raises the film's levels against the substrate's, from where a common vacuum level puts them."}, "search": ["the learned potential PET-MAD, with D3's dispersion, relaxed 32 placings of 2 pairs of endings, and has a work of separation of 0.38 J/m² for this one", "MgSiAs₂ ends, before relaxing and in one cell of its face, in MgSi, As₃ at 1.4 Å, As at 1.7 Å, Mg₂Si₂ at 3.0 Å (the cut goes through a plane of Mg₂Si₂, and leaves it partly filled, with MgSi)", "InSe ends, before relaxing and in one cell of its face, in Se, In at 1.3 Å"], "other_endings": ["in the same DFT with MgSiAs₂ ending in As₂, Mg₂Si₂ at 1.5 Å, As₃ at 2.9 Å (the cut goes through a plane of As₄, and leaves it partly filled, with As₂), which ranks 0.06 J/m² behind: valence offset −0.24 eV, conduction offset −0.87 eV, dipole −0.10 eV and work of separation 0.17 J/m², with a bare ionisation energy of 5.53 eV for MgSiAs₂ and Se–As nearest across (its joined cell's furthest atom, of Mg, moved 1.57 Å; less sure, for a rearranged joined cell)"], "bonding": "shortest distance across 2.74 Å (Se–Mg, the film's atom first); contacts within 1.17 times their covalent radii and 0.7 Å of both atoms' shortest: Se–Mg 1.6 per nm² at 2.74–2.77 Å", "structure": {"cell_A": [[-11.802, 0.0, 0.0], [-5.901, -10.67, 0.0], [0.0, 0.0, 61.44]], "symbols": "Mg Si As As As As Mg Mg Si Si As As As As Mg Mg Si Si As As As As Mg Mg Si Si As As As As Mg Mg Si Si As As As As Mg Mg Si Si As As As As Mg Mg Si Si As As As As Mg Mg Si Si As As As As Mg Si Mg Si As As As As Mg Mg Si Si As As As As Mg Mg Si Si As As As As Mg Mg Si Si As As As As Mg Mg Si Si As As As As Mg Mg Si Si As As As As Mg Mg Si Si As As As As Mg Mg Si Si As As As As Mg Si Se In In Se Se In In Se Se In In Se Se In In Se Se In In Se Se In In Se Se In In Se Se In In Se Se In In Se Se In In Se Se In In Se Se In In Se Se In In Se Se In In Se Se In In Se Se In In Se Se In In Se Se In In Se Se In In Se Se In In Se Se In In Se Se In In Se Se In In Se Se In In Se Se In In Se Se In In Se Se In In Se", "substrate_atoms": 128, "positions_from_the_learned_potential_A": [[-5.49, -0.29, 8.39], [-12.53, -4.29, 6.79], [-6.69, -6.03, 8.28], [-10.84, -4.22, 8.5], [-9.75, -9.11, 8.27], [-7.61, -1.64, 8.57], [-8.8, -5.39, 9.82], [-11.62, -8.06, 9.82], [-8.85, -10.62, 9.82], [-11.93, -2.71, 10.01], [-10.35, -1.33, 11.13], [-7.55, -9.32, 11.35], [-7.24, -4.05, 11.46], [-10.31, -6.66, 11.58], [-5.9, 0.0, 12.86], [-8.85, -2.67, 12.86], [-11.8, -5.33, 12.86], [-8.85, -8.0, 12.86], [-7.38, -6.67, 14.12], [-10.54, -4.0, 14.33], [-10.11, -9.34, 14.33], [-7.38, -1.33, 14.55], [-8.85, -5.33, 15.81], [-11.8, -8.0, 15.81], [-2.95, 0.0, 15.81], [-11.8, -2.67, 15.81], [-10.33, -1.33, 17.07], [-7.59, -9.34, 17.28], [-7.16, -4.0, 17.28], [-10.33, -6.67, 17.5], [-5.9, 0.0, 18.76], [-8.85, -2.67, 18.76], [-11.8, -5.33, 18.76], [-8.85, -8.0, 18.76], [-7.38, -6.67, 20.02], [-10.54, -4.0, 20.23], [-10.11, -9.34, 20.23], [-7.38, -1.33, 20.45], [-8.85, -5.33, 21.71], [-11.8, -8.0, 21.71], [-2.95, 0.0, 21.71], [-11.8, -2.67, 21.71], [-10.33, -1.33, 22.97], [-7.59, -9.34, 23.18], [-7.16, -4.0, 23.18], [-10.33, -6.67, 23.4], [-5.9, 0.0, 24.66], [-8.85, -2.67, 24.66], [-11.8, -5.33, 24.66], [-8.85, -8.0, 24.66], [-7.42, -6.65, 25.95], [-10.54, -4.02, 26.14], [-10.11, -9.33, 26.09], [-7.25, -1.5, 26.18], [-8.83, -5.24, 27.8], [-11.78, -8.14, 27.71], [-3.0, -0.1, 27.47], [-11.91, -2.76, 27.61], [-10.55, -1.16, 28.72], [-7.54, -9.82, 29.21], [-7.04, -3.99, 29.27], [-10.49, -6.65, 29.48], [-8.46, -1.98, 29.98], [-9.21, -8.37, 29.93], [-11.39, -0.29, 8.39], [-6.63, -4.29, 6.79], [-12.59, -6.03, 8.28], [-4.94, -4.22, 8.5], [-15.65, -9.11, 8.27], [-1.71, -1.64, 8.57], [-14.7, -5.39, 9.82], [-5.72, -8.06, 9.82], [-14.75, -10.62, 9.82], [-6.03, -2.71, 10.01], [-4.45, -1.33, 11.13], [-13.45, -9.32, 11.35], [-13.15, -4.05, 11.46], [-4.41, -6.66, 11.58], [0.0, 0.0, 12.86], [-2.95, -2.67, 12.86], [-5.9, -5.33, 12.86], [-14.75, -8.0, 12.86], [-13.28, -6.67, 14.12], [-4.64, -4.0, 14.33], [-16.01, -9.34, 14.33], [-1.48, -1.33, 14.55], [-2.95, -5.33, 15.81], [-5.9, -8.0, 15.81], [-8.85, 0.0, 15.81], [-5.9, -2.67, 15.81], [-4.43, -1.33, 17.07], [-13.49, -9.34, 17.28], [-13.06, -4.0, 17.28], [-4.43, -6.67, 17.5], [0.0, 0.0, 18.76], [-2.95, -2.67, 18.76], [-5.9, -5.33, 18.76], [-14.75, -8.0, 18.76], [-13.28, -6.67, 20.02], [-4.64, -4.0, 20.23], [-16.01, -9.34, 20.23], [-1.48, -1.33, 20.45], [-2.95, -5.33, 21.71], [-5.9, -8.0, 21.71], [-8.85, 0.0, 21.71], [-5.9, -2.67, 21.71], [-4.43, -1.33, 22.97], [-13.49, -9.34, 23.18], [-13.06, -4.0, 23.18], [-4.43, -6.67, 23.4], [0.0, 0.0, 24.66], [-2.95, -2.67, 24.66], [-5.9, -5.33, 24.66], [-14.75, -8.0, 24.66], [-13.26, -6.7, 25.97], [-4.62, -4.03, 26.15], [-15.94, -9.31, 26.24], [-1.45, -1.36, 26.24], [-14.72, -5.28, 27.73], [-6.16, -8.03, 27.76], [-8.79, -0.32, 27.41], [-5.92, -2.76, 27.68], [-4.6, -1.14, 28.83], [-13.49, -9.78, 29.07], [-12.96, -4.03, 29.21], [-4.56, -6.7, 29.36], [-2.32, -1.88, 29.91], [-15.25, -8.39, 28.55], [-7.33, -2.74, 54.65], [-7.33, -0.4, 53.38], [-7.34, -0.42, 50.59], [-3.4, -2.75, 49.32], [-7.34, -0.39, 46.2], [-5.37, -1.6, 44.93], [-5.37, -1.6, 42.14], [-7.34, -0.38, 40.87], [-5.37, -1.57, 37.76], [-11.27, -9.9, 36.5], [-15.18, -9.81, 33.7], [-5.4, -1.61, 32.39], [-11.26, -2.74, 54.65], [-11.26, -0.4, 53.38], [-11.27, -0.42, 50.59], [-7.34, -2.75, 49.32], [-11.27, -0.39, 46.2], [-9.3, -1.6, 44.93], [-9.3, -1.6, 42.14], [-11.27, -0.38, 40.87], [-9.3, -1.57, 37.76], [-15.2, -9.91, 36.5], [-7.26, -9.88, 33.71], [-9.25, -1.58, 32.53], [-3.4, -2.74, 54.65], [-3.39, -0.4, 53.38], [-3.4, -0.42, 50.59], [-11.27, -2.75, 49.32], [-3.4, -0.39, 46.2], [-1.44, -1.6, 44.93], [-1.44, -1.6, 42.14], [-3.4, -0.38, 40.87], [-1.44, -1.57, 37.76], [-7.34, -9.9, 36.51], [-11.36, -9.97, 33.69], [-1.47, -1.58, 32.49], [-5.36, -6.3, 54.65], [-5.36, -3.96, 53.38], [-5.37, -3.97, 50.59], [-13.24, -6.31, 49.32], [-5.37, -3.94, 46.2], [-3.4, -5.16, 44.93], [-3.4, -5.16, 42.14], [-5.37, -3.94, 40.87], [-3.4, -5.13, 37.76], [-3.4, -2.8, 36.51], [-7.27, -2.91, 33.74], [-3.41, -5.12, 32.38], [-9.3, -6.3, 54.65], [-9.3, -3.96, 53.38], [-9.3, -3.97, 50.59], [-5.37, -6.31, 49.32], [-9.3, -3.94, 46.2], [-7.34, -5.16, 44.93], [-7.34, -5.16, 42.14], [-9.3, -3.94, 40.87], [-7.34, -5.13, 37.76], [-7.33, -2.8, 36.52], [-11.28, -2.88, 33.71], [-7.35, -5.2, 32.4], [-13.23, -6.3, 54.65], [-13.23, -3.96, 53.38], [-13.24, -3.97, 50.59], [-9.3, -6.31, 49.32], [-13.24, -3.94, 46.2], [-11.27, -5.16, 44.93], [-11.27, -5.16, 42.14], [-13.24, -3.94, 40.87], [-11.27, -5.13, 37.76], [-11.27, -2.79, 36.51], [-3.47, -2.85, 33.74], [-11.28, -5.12, 32.35], [-15.2, -9.85, 54.65], [-15.2, -7.52, 53.38], [-15.2, -7.53, 50.59], [-11.27, -9.86, 49.32], [-15.2, -7.5, 46.2], [-13.24, -8.72, 44.93], [-13.24, -8.71, 42.14], [-15.2, -7.49, 40.87], [-13.24, -8.68, 37.76], [-13.24, -6.34, 36.49], [-5.35, -6.38, 33.67], [-13.22, -8.63, 32.39], [-7.33, -9.85, 54.65], [-7.33, -7.52, 53.38], [-7.34, -7.53, 50.59], [-15.2, -9.86, 49.32], [-7.34, -7.5, 46.2], [-5.37, -8.72, 44.93], [-5.37, -8.71, 42.14], [-7.34, -7.49, 40.87], [-5.37, -8.68, 37.76], [-5.37, -6.35, 36.47], [-9.34, -6.28, 33.71], [-5.35, -8.71, 32.34], [-11.26, -9.85, 54.65], [-11.26, -7.52, 53.38], [-11.27, -7.53, 50.59], [-7.34, -9.86, 49.32], [-11.27, -7.5, 46.2], [-9.3, -8.72, 44.93], [-9.3, -8.71, 42.14], [-11.27, -7.49, 40.87], [-9.3, -8.68, 37.76], [-9.3, -6.35, 36.51], [-13.24, -6.3, 33.69], [-9.3, -8.7, 32.41]], "relaxed_positions_A": [[-5.49, -0.29, 8.39], [-12.53, -4.29, 6.79], [-6.69, -6.03, 8.28], [-10.84, -4.22, 8.5], [-9.75, -9.11, 8.27], [-7.61, -1.64, 8.57], [-8.8, -5.39, 9.82], [-11.62, -8.06, 9.82], [-8.85, -10.62, 9.82], [-11.93, -2.71, 10.01], [-10.35, -1.33, 11.13], [-7.55, -9.32, 11.35], [-7.24, -4.05, 11.46], [-10.31, -6.66, 11.58], [-5.9, 0.0, 12.86], [-8.85, -2.67, 12.86], [-11.8, -5.33, 12.86], [-8.85, -8.0, 12.86], [-7.38, -6.67, 14.12], [-10.54, -4.0, 14.33], [-10.11, -9.34, 14.33], [-7.38, -1.33, 14.55], [-8.85, -5.33, 15.81], [-11.8, -8.0, 15.81], [-2.95, 0.0, 15.81], [-11.8, -2.67, 15.81], [-10.33, -1.33, 17.07], [-7.59, -9.34, 17.28], [-7.16, -4.0, 17.28], [-10.33, -6.67, 17.5], [-5.9, 0.0, 18.76], [-8.85, -2.67, 18.76], [-11.8, -5.33, 18.76], [-8.85, -8.0, 18.76], [-7.38, -6.67, 20.02], [-10.54, -4.0, 20.23], [-10.11, -9.34, 20.23], [-7.38, -1.33, 20.45], [-8.85, -5.33, 21.71], [-11.8, -8.0, 21.71], [-2.95, 0.0, 21.71], [-11.8, -2.67, 21.71], [-10.33, -1.33, 22.97], [-7.59, -9.34, 23.18], [-7.16, -4.0, 23.18], [-10.33, -6.67, 23.4], [-5.9, 0.0, 24.66], [-8.85, -2.67, 24.66], [-11.8, -5.33, 24.66], [-8.85, -8.0, 24.66], [-7.42, -6.64, 25.94], [-10.51, -4.05, 26.14], [-10.02, -9.33, 26.24], [-7.26, -1.48, 26.2], [-8.83, -5.25, 27.8], [-12.04, -8.06, 27.7], [-2.86, -0.28, 27.45], [-11.86, -2.81, 27.64], [-10.55, -1.14, 28.74], [-7.57, -9.77, 29.14], [-7.01, -4.01, 29.29], [-10.5, -6.75, 29.38], [-8.49, -2.05, 29.98], [-9.37, -8.46, 28.64], [-11.39, -0.29, 8.39], [-6.63, -4.29, 6.79], [-12.59, -6.03, 8.28], [-4.94, -4.22, 8.5], [-15.65, -9.11, 8.27], [-1.71, -1.64, 8.57], [-14.7, -5.39, 9.82], [-5.72, -8.06, 9.82], [-14.75, -10.62, 9.82], [-6.03, -2.71, 10.01], [-4.45, -1.33, 11.13], [-13.45, -9.32, 11.35], [-13.15, -4.05, 11.46], [-4.41, -6.66, 11.58], [0.0, 0.0, 12.86], [-2.95, -2.67, 12.86], [-5.9, -5.33, 12.86], [-14.75, -8.0, 12.86], [-13.28, -6.67, 14.12], [-4.64, -4.0, 14.33], [-16.01, -9.34, 14.33], [-1.48, -1.33, 14.55], [-2.95, -5.33, 15.81], [-5.9, -8.0, 15.81], [-8.85, 0.0, 15.81], [-5.9, -2.67, 15.81], [-4.43, -1.33, 17.07], [-13.49, -9.34, 17.28], [-13.06, -4.0, 17.28], [-4.43, -6.67, 17.5], [0.0, 0.0, 18.76], [-2.95, -2.67, 18.76], [-5.9, -5.33, 18.76], [-14.75, -8.0, 18.76], [-13.28, -6.67, 20.02], [-4.64, -4.0, 20.23], [-16.01, -9.34, 20.23], [-1.48, -1.33, 20.45], [-2.95, -5.33, 21.71], [-5.9, -8.0, 21.71], [-8.85, 0.0, 21.71], [-5.9, -2.67, 21.71], [-4.43, -1.33, 22.97], [-13.49, -9.34, 23.18], [-13.06, -4.0, 23.18], [-4.43, -6.67, 23.4], [0.0, 0.0, 24.66], [-2.95, -2.67, 24.66], [-5.9, -5.33, 24.66], [-14.75, -8.0, 24.66], [-13.31, -6.65, 25.94], [-4.62, -4.04, 26.15], [-15.93, -9.33, 26.23], [-1.37, -1.48, 26.19], [-14.74, -5.27, 27.77], [-6.12, -8.04, 27.69], [-8.8, -0.3, 27.44], [-5.94, -2.77, 27.67], [-4.57, -1.14, 28.8], [-13.51, -9.82, 29.14], [-12.91, -4.08, 29.25], [-4.59, -6.74, 29.4], [-2.37, -1.99, 29.95], [-15.28, -8.46, 28.65], [-7.33, -2.75, 54.7], [-7.33, -0.42, 53.43], [-7.34, -0.43, 50.63], [-3.41, -2.76, 49.36], [-7.34, -0.4, 46.25], [-5.37, -1.62, 44.98], [-5.37, -1.61, 42.19], [-7.34, -0.39, 40.92], [-5.37, -1.58, 37.81], [-11.28, -9.92, 36.54], [-15.2, -9.84, 33.75], [-5.4, -1.6, 32.48], [-11.27, -2.75, 54.7], [-11.27, -0.42, 53.43], [-11.28, -0.43, 50.63], [-7.34, -2.76, 49.36], [-11.28, -0.4, 46.25], [-9.31, -1.62, 44.98], [-9.31, -1.61, 42.19], [-11.28, -0.39, 40.92], [-9.31, -1.58, 37.81], [-15.21, -9.92, 36.54], [-7.35, -9.85, 33.77], [-9.27, -1.61, 32.57], [-3.4, -2.75, 54.7], [-3.4, -0.42, 53.43], [-3.41, -0.43, 50.63], [-11.28, -2.76, 49.36], [-3.41, -0.4, 46.25], [-1.44, -1.62, 44.98], [-1.44, -1.61, 42.19], [-3.41, -0.39, 40.92], [-1.44, -1.58, 37.81], [-7.34, -9.92, 36.55], [-11.28, -9.93, 33.76], [-1.48, -1.57, 32.53], [-5.37, -6.31, 54.7], [-5.37, -3.97, 53.43], [-5.37, -3.99, 50.63], [-13.24, -6.32, 49.36], [-5.37, -3.96, 46.25], [-3.41, -5.17, 44.98], [-3.41, -5.17, 42.19], [-5.37, -3.95, 40.92], [-3.41, -5.14, 37.81], [-3.41, -2.81, 36.56], [-7.28, -2.9, 33.79], [-3.41, -5.12, 32.45], [-9.3, -6.31, 54.7], [-9.3, -3.97, 53.43], [-9.31, -3.99, 50.63], [-5.37, -6.32, 49.36], [-9.31, -3.96, 46.25], [-7.34, -5.17, 44.98], [-7.34, -5.17, 42.19], [-9.31, -3.95, 40.92], [-7.34, -5.14, 37.81], [-7.34, -2.81, 36.56], [-11.3, -2.9, 33.74], [-7.36, -5.19, 32.47], [-13.23, -6.31, 54.7], [-13.23, -3.97, 53.43], [-13.24, -3.99, 50.63], [-9.31, -6.32, 49.36], [-13.24, -3.96, 46.25], [-11.27, -5.17, 44.98], [-11.28, -5.17, 42.19], [-13.24, -3.95, 40.92], [-11.28, -5.14, 37.81], [-11.28, -2.81, 36.54], [-3.46, -2.85, 33.79], [-11.27, -5.16, 32.42], [-15.2, -9.87, 54.7], [-15.2, -7.53, 53.43], [-15.21, -7.54, 50.63], [-11.28, -9.88, 49.36], [-15.21, -7.51, 46.25], [-13.24, -8.73, 44.98], [-13.24, -8.73, 42.19], [-15.21, -7.51, 40.92], [-13.24, -8.7, 37.81], [-13.24, -6.36, 36.53], [-5.36, -6.39, 33.71], [-13.22, -8.66, 32.48], [-7.33, -9.87, 54.7], [-7.33, -7.53, 53.43], [-7.34, -7.54, 50.63], [-15.21, -9.88, 49.36], [-7.34, -7.51, 46.25], [-5.37, -8.73, 44.98], [-5.37, -8.73, 42.19], [-7.34, -7.51, 40.92], [-5.37, -8.7, 37.81], [-5.37, -6.36, 36.52], [-9.33, -6.38, 33.76], [-5.38, -8.73, 32.43], [-11.27, -9.87, 54.7], [-11.27, -7.53, 53.43], [-11.28, -7.54, 50.63], [-7.34, -9.88, 49.36], [-11.28, -7.51, 46.25], [-9.31, -8.73, 44.98], [-9.31, -8.73, 42.19], [-11.28, -7.51, 40.92], [-9.31, -8.7, 37.81], [-9.31, -6.36, 36.53], [-13.24, -6.32, 33.74], [-9.32, -8.71, 32.5]], "largest_force_eV_per_A": 0.051}, "notes_on_the_results": {"known_limit": "Our DFT code often warns that a k-mesh, which is shifted off Γ, lacks the crystal's symmetry. For 107 bulk crystals with that warning, the HSE06 gaps were within 0.1 eV of VASP's. Its effect on the slabs is untested. ", "warnings": ["MgSiAs₂'s bare levels, and so the dipole, are those of its partly filled plane, and may be far from a real surface's. So may the line-up, where the crystals hardly bond.", "The joined cell has rearranged, moving an atom of Si in MgSiAs₂ by 2.0 Å, and another search could end elsewhere.", "Alone, the slab of MgSiAs₂ has rearranged, moving an atom of Si by 2.0 Å, much as in the joined cell. Its bare levels are that slab's, and the work is measured against it."]}, "run_times": ["structure search with the learned potential PET-MAD and D3 (236 atoms): 549 s on 16 vCPUs (AMD EPYC).", "r²SCAN+rVV10 potentials and edges of a bulk crystal in our DFT code, 2 runs (4 to 8 atoms): 8 to 14 s each on 16 vCPUs (Intel Xeon).", "HSE06 band edges of a bulk crystal in our DFT code, 2 runs (4 to 8 atoms): 13 to 16 s each on 16 vCPUs (AMD EPYC).", "r²SCAN+rVV10 relaxation of a slab in our DFT code, 5 runs (108 to 236 atoms): 135 to 2,100 s each on 16 vCPUs (AMD EPYC, Intel Xeon).", "r²SCAN+rVV10 single point of a slab in our DFT code, 5 runs (108 to 236 atoms): 161 to 674 s each on 16 vCPUs (Intel Xeon)."]}